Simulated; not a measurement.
{"formula": "EuThPd2", "space_group": "P2_1/m", "property": "orbital make-up of the electronic states", "method": {"name": "r²SCAN, with Löwdin's projections of the states", "program": "our DFT code", "known_error": "In our tests on 61 crystals, our DFT code and VASP agreed within 0.05 eV on a centre and 1 point on a share nine times in ten, but another choice of orbitals often changes a share by 10 to 60% of itself, and typically moves a centre by 0.1 eV, or by 0.3 for an early metal's d and 0.7 for a metal's p."}, "notes": ["Our DFT code projects the states on free atoms' orbitals, made orthogonal by Löwdin's method, and our own script averages over energy, so counts and shares are approximate.", "A shell's centre is the mean energy of the middle 80% of its filled states, over all its element's atoms, and its marks are the means around their 10% and 90% points. Its count includes its share of the bonds, so a formally empty shell has one too.", "Energies are from the Fermi level, and states are counted down to −12 eV, or −17 for Eu 5d and Th 6d. A shell may have gaps between its marks, so its centre is a mean and needn't be a level. Weight in a distant band can pull a mark far out, and the centre too.", "Densities of states are of both spins, and are converged to about 5%, except beside narrow peaks and in dips. Those at the Fermi level are averaged over about 0.1 eV, so beside a steep edge they take in its tail.", "The rest of the states lies in shells that aren't named, such as most elements' outer s, or in no orbital, as between the atoms. Most metals' empty p shells aren't projected on, so their neighbours' counts and shares take in part of that weight.", "The d shells of Eu and Th are wide enough to take in part of the neighbours' states, so their weight in the filled states and at the Fermi level can be too high.", "The f shell of Th is empty in the free atom, so its count is mixed in from other states, and its weight in the filled states and at the Fermi level depends much on the projection.", "These states are calculated without spin–orbit coupling, which would split Eu 4f, Th 5f and Th 6d.", "The remaining notes are on the crystal's structure and ground state.", "r²SCAN puts Eu's filled 4f levels too high, which narrows the gap of a compound of divalent Eu or closes it, and its volume can be 5% too small.", "r²SCAN can choose the wrong magnetic order in a metal."], "caution": "The crystal's structure or ground state is in some doubt; see the notes after the results.", "values": {"filled_shells": {"Eu 5d": {"electrons_per_atom": 1.5, "centre_eV": -1.99, "lower_mark_eV": -4.2, "upper_mark_eV": -0.3}, "Eu 4f": {"electrons_per_atom": 6.8, "centre_eV": -0.37, "lower_mark_eV": -0.5, "upper_mark_eV": -0.3}, "Th 6d": {"electrons_per_atom": 2.7, "centre_eV": -2.61, "lower_mark_eV": -4.6, "upper_mark_eV": -0.3}, "Th 5f": {"electrons_per_atom": 0.5, "centre_eV": -2.58, "lower_mark_eV": -4.3, "upper_mark_eV": -0.3}, "Pd 4d": {"electrons_per_atom": 9.2, "centre_eV": -3.62, "lower_mark_eV": -4.5, "upper_mark_eV": -2.7}}, "states_at_the_fermi_level_per_eV_per_atom": 0.77, "mean_states_per_eV_per_atom_in_ranges_from_the_fermi_level": {"−1.5 to 0 eV": 1.56, "−0.3 to 0 eV": 1.67, "0 to 0.3 eV": 0.8, "0 to 1.5 eV": 1.0}, "shares_at_the_fermi_level_percent": {"Th 6d": 30, "Eu 5d": 20, "Eu 4f": 18, "Pd 4d": 7, "Th 5f": 7, "the rest": 18}, "states_at_the_fermi_level_per_eV_per_atom_of_its_element": {"Eu 5d": 0.6, "Eu 4f": 0.55, "Th 6d": 0.93, "Th 5f": 0.21, "Pd 4d": 0.11}}, "structure": {"cell": {"a": 5.844, "b": 4.607, "c": 7.903, "beta": 109.77}, "sites": [["Eu", "2e", 0.2331, 0.25, 0.4362], ["Th", "2e", 0.2213, 0.25, 0.9278], ["Pd", "2e", 0.6555, 0.25, 0.2617], ["Pd", "2e", 0.6875, 0.25, 0.821]], "relaxed_in": "r²SCAN", "starting_structure": "a guess, made by putting other elements into another crystal's structure, and relaxing or resizing it with learned potentials"}, "ground_state": {"method": "r²SCAN", "program": "our DFT code", "energy_above_hull_meV_per_atom": 0, "magnetic_order": "antiferromagnetic", "kind_of_order_is_decided_in_this_method": false}, "notes_on_the_results": {"notes": ["Within 1.5 eV of the Fermi level the density of states, per eV and atom and averaged over about 0.1 eV, is highest (7.23) at −0.35 eV. It stays above half of that from −0.47 to −0.23 eV. Within 1.5 eV of the Fermi level it is lowest (0.14) at −1.20 eV.", "The remaining notes are on the crystal's structure and ground state.", "The magnetic order is undecided, since the lowest states are too close to rank with confidence.", "Spin–orbit coupling takes the ground state's density of states at the Fermi level from 0.77 to 0.95 per eV per atom. So large a change may come from a sharp peak, and is then unreliable."]}, "run_times": {"this_property": ["Our DFT code, r²SCAN single point with density of states (16 atoms, 144 k-points, 770-point k-mesh for the density of states, spin-polarised): 3.6 min on 16 vCPUs (AMD EPYC)."]}}